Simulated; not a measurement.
{"subject": "Diffusion of Ar along the Σ11 (113)[1-10] symmetric tilt boundary of Rh (fcc)", "series": ["Solutes and the host's own atoms diffusing along the Σ11 (113)[1-10] symmetric tilt boundary of Rh (fcc), in which the moving element changes", "Diffusion of Ar along grain boundaries of Rh (fcc), in which the boundary changes", "Diffusion of Ar along the Σ11 (113)[1-10] symmetric tilt boundary of metals, in which the host changes"], "method": "Plane-wave PAW r²SCAN, at a cutoff of 450 eV, with no spin–orbit coupling, zero-point energy, tunnelling or entropy. The periodic cell has 168 sites and one defect, 8.9 Å from its images. Its size is fixed, as are the atoms at its second boundary, 13.9 Å away. The perfect crystal's cell has 108 sites, and meshes that are about as dense. A learned potential proposed the defect's forms and the hops between them, some of several atoms at once, within about 4.5 Å of the boundary. An optimiser of ours then relaxed on r²SCAN's forces the forms that might be lowest, and the forms and saddles of the lowest routes, aiming at 0.03 eV/Å, on 5 k-points and with a Gaussian smearing of 0.25 eV. Those runs had no spin. It passed by those of the host's hops that the potential, corrected by the case's DFT results, put about 0.3 eV or more under their route's top. Hops in which atoms pass from site to site in a ring round the cell were left out. Each relaxed hop was traced from end to end, in steps that move no atom by more than about 1 Å, so a short one may have no points but its ends and its top. No frequencies were calculated. Each energy is a single point on 24 k-points, with a search for lower electronic states, extrapolated from a smearing of 0.15 eV. There the program solves a few k-points and interpolates to the rest, and the search's trials take a coarser mesh. The other methods are such single points on r²SCAN's deciding structures, on 24 k-points, scaled to their own volume of Rh: PBEsol (360 eV, lengths × 0.9943) and RPBE (360 eV, lengths × 1.0142). Lengths, charges and moments are r²SCAN's. A route is a chain of hops that carries Ar on without end, at least partly along the named direction, and its migration barrier is its highest point over that defect's lowest form. A guest and its vacancy or extra atom travel together, within about half the cell's width, so routes on which they part are left out. Each activation energy counts from the lowest state in its own cell, so where the boundary binds the mover it can have a higher one than the crystal and still carry more. An activation energy adds the cost of forming that defect from the lowest state of Ar in the same cell, with the host's atoms taken from or given to the perfect crystal.", "known_errors": "In random cases without a gap, a second search, twice as hard and on another potential, changed the easiest direction's value by 0.03 eV on average (2% of the mean value), and by over 0.1 eV in 4 of 32, and the other direction's by 0.02 eV on average (1% of the mean value), and by over 0.1 eV in 3 of 32. In tests, mostly of metals' grain boundaries, a new search in a cell of about twice the area changed the easiest direction's value by 0.15 eV on average (8% of the mean value), and by over 0.1 eV in 7 of 12, and the other direction's by 0.13 eV on average (6% of the mean value), and by over 0.1 eV in 3 of 11. One ordered boundary or interface at 0 K isn't a real one, which is more disordered and has many routes.", "lab_check": "This sort missed its lab check, of activation energies in metals. Differences between guests in one metal were off by 0.41 eV, or 148% of their measured size. Differences between metals' self-diffusion were off by 0.50 eV, or 54% of their measured size. Most guests' measurements are of the triple product, which includes segregation, and were compared with the route's top over the guest in the perfect crystal. The median of three of our higher-energy boundaries stood for a polycrystal. Each was taken in its easiest direction, though a real polycrystal needs the harder ones too.", "clean_boundary": {"method": "r²SCAN", "crystal": "fcc", "sigma": 11, "disorientation_deg": 50.48, "energy_J_m2": 0.515, "excess_volume_A": 0.12, "work_of_separation_J_m2": 4.86, "roomiest_hole_radius_A": 2.05, "roomiest_hole_radius_in_the_bulk_A": 1.9, "repeat_in_coincidence_cells": 1, "found_by": "A search of 3,020 trials on interatomic potentials, ranked by the learned PET-MAD, varied the grains' slide, the boundary's number of atoms and its repeat, at the crystal's composition. r²SCAN relaxed the lowest candidates, and this is the lowest of those that ended soundly, or the simplest that ties with it."}, "in_the_perfect_crystal": [{"defect": "Ar on a site", "searched": {"PET-MAD": {"starts": 5, "forms": 1}, "r²SCAN": {"forms": 1}}, "forms": [{"form": "A", "Ar": {"neighbours_A": {"Rh": [2.77, 2.77, 2.77, 2.77, 2.77, 2.77, 2.77, 2.77, 2.77, 2.77, 2.77, 2.77]}, "next_atom_beyond_those_A": 3.78, "Voronoi_volume_A3": 15.0, "from_the_nearest_Rh_site_A": 0.0, "Bader_charge_e": -0.1}, "over_the_lowest_form_eV": {"r²SCAN": 0.0}}], "lowest_form_over_the_lowest_state_of_Ar_here_eV": {"r²SCAN": 0.0, "PBEsol": 0.0, "RPBE": 0.0}}, {"defect": "Ar in place of Rh, with one Rh vacancy", "searched": {"PET-MAD": {"starts": 20, "forms": 4, "paths": 8}, "r²SCAN": {"forms": 2, "paths": 1}}, "forms": [{"form": "A", "Ar": {"neighbours_A": {"Rh": [2.46, 2.46, 2.46, 2.47]}, "next_atom_beyond_those_A": 3.05, "Voronoi_volume_A3": 17.9, "from_the_nearest_Rh_site_A": 1.34, "Bader_charge_e": -0.07}, "emptiest_Rh_site_before_it_was_emptied": {"neighbours_A": {"Rh": [2.69, 2.69, 2.69, 2.69, 2.69, 2.69, 2.69, 2.69, 2.69, 2.69, 2.69, 2.69]}, "next_atom_beyond_those_A": 3.8, "Voronoi_volume_A3": 13.7}, "nearest_atom_to_that_site_now_A": 1.35, "Ar_to_that_A": 1.35, "over_the_lowest_form_eV": {"r²SCAN": 0.0}}, {"form": "B", "Ar": {"neighbours_A": {"Rh": [2.75, 2.75, 2.75, 2.75, 2.75, 2.77, 2.77, 2.79, 2.79, 2.8, 2.82, 2.82]}, "next_atom_beyond_those_A": 3.73, "Voronoi_volume_A3": 15.1, "from_the_nearest_Rh_site_A": 0.07, "Bader_charge_e": -0.1}, "emptiest_Rh_site_before_it_was_emptied": {"neighbours_A": {"Rh": [2.69, 2.69, 2.69, 2.69, 2.69, 2.69, 2.69, 2.69, 2.69, 2.69, 2.69, 2.69]}, "next_atom_beyond_those_A": 3.8, "Voronoi_volume_A3": 13.7}, "nearest_atom_to_that_site_now_A": 2.56, "Ar_to_that_A": 4.59, "over_the_lowest_form_eV": {"r²SCAN": 1.34}}], "lowest_form_over_the_lowest_state_of_Ar_here_eV": {"r²SCAN": 0.36, "PBEsol": 0.62, "RPBE": 0.38}, "main_hops": [{"hop": 1, "between_forms": ["A", "B"], "atoms_that_move_A": [["Rh", 2.53], ["Ar", 1.28]], "Ar_at_the_top": {"neighbours_A": {"Rh": [2.53, 2.54, 2.6, 2.66, 2.81, 2.86, 2.97, 2.98, 2.99, 3.04, 3.07]}, "next_atom_beyond_those_A": 3.2, "Voronoi_volume_A3": 16.0, "Bader_charge_e": -0.09}, "top_over_its_two_ends_eV": {"r²SCAN": [2.35, 1.02]}, "top_over_the_lowest_form_eV": {"r²SCAN": 2.35}}], "lowest_route_in_any_direction": {"hops_in_a_repeat": 4, "repeat_A": 2.69, "highest_hop": 1, "migration_barrier_eV": {"r²SCAN": 2.35, "PBEsol": 2.48, "RPBE": 2.16}}}, {"defect": "Ar as an interstitial, or on a site beside an interstitial Rh atom", "not_calculated": "The learned potential put this defect's forms, and any routes that it found, over 1 eV above another's."}], "at_the_boundary": [{"defect": "Ar on a site", "searched": {"PET-MAD": {"starts": 20, "forms": 4}, "r²SCAN": {"forms": 2}}, "forms": [{"form": "A", "Ar": {"height_A": 1.06, "neighbours_A": {"Rh": [2.44, 2.68, 2.74, 2.74, 2.79, 2.79, 2.88, 2.89, 2.9, 2.9, 2.91]}, "next_atom_beyond_those_A": 3.55, "Voronoi_volume_A3": 15.8, "from_the_nearest_Rh_site_A": 0.25, "Bader_charge_e": -0.09}, "over_the_lowest_form_eV": {"r²SCAN": 0.0}}], "lowest_form_over_the_lowest_state_of_Ar_here_eV": {"r²SCAN": 0.3, "PBEsol": 0.07, "RPBE": 0.33}}, {"defect": "Ar in place of Rh, with one Rh vacancy", "searched": {"PET-MAD": {"starts": 103, "forms": 67, "paths": 272}, "r²SCAN": {"forms": 12, "paths": 10, "further_tops_looked_at": 2}}, "forms": [{"form": "A", "Ar": {"height_A": 0.0, "neighbours_A": {"Rh": [2.45, 2.68, 2.69]}, "next_atom_beyond_those_A": 3.0, "Voronoi_volume_A3": 19.2, "from_the_nearest_Rh_site_A": 1.27, "Bader_charge_e": -0.06}, "emptiest_Rh_site_before_it_was_emptied": {"height_A": 1.27, "neighbours_A": {"Rh": [2.53, 2.65, 2.65, 2.65, 2.65, 2.66, 2.69, 2.69, 2.74, 2.74, 2.74]}, "next_atom_beyond_those_A": 3.69, "Voronoi_volume_A3": 14.1}, "nearest_atom_to_that_site_now_A": 1.27, "Ar_to_that_A": 1.27, "over_the_lowest_form_eV": {"r²SCAN": 0.0}}, {"form": "B", "Ar": {"height_A": 0.0, "neighbours_A": {"Rh": [2.52, 2.52, 2.59, 2.59]}, "next_atom_beyond_those_A": 3.01, "Voronoi_volume_A3": 19.1, "from_the_nearest_Rh_site_A": 1.31, "Bader_charge_e": -0.07}, "emptiest_Rh_site_before_it_was_emptied": {"height_A": 0.0, "neighbours_A": {"Rh": [2.69, 2.69, 2.72, 2.72, 2.72, 2.72, 2.74, 2.74, 2.74, 2.74, 2.74, 2.74]}, "next_atom_beyond_those_A": 3.84, "Voronoi_volume_A3": 14.5}, "nearest_atom_to_that_site_now_A": 1.39, "Ar_to_that_A": 1.39, "over_the_lowest_form_eV": {"r²SCAN": 1.01}}, {"form": "C", "Ar": {"height_A": 1.05, "neighbours_A": {"Rh": [2.42, 2.68, 2.71, 2.72, 2.8, 2.84, 2.85, 2.87, 2.9, 2.91, 2.95]}, "next_atom_beyond_those_A": 3.6, "Voronoi_volume_A3": 15.7, "from_the_nearest_Rh_site_A": 0.28, "Bader_charge_e": -0.1}, "emptiest_Rh_site_before_it_was_emptied": {"height_A": 1.27, "neighbours_A": {"Rh": [2.53, 2.65, 2.65, 2.65, 2.65, 2.66, 2.69, 2.69, 2.74, 2.74, 2.74]}, "next_atom_beyond_those_A": 3.69, "Voronoi_volume_A3": 14.1}, "nearest_atom_to_that_site_now_A": 2.4, "Ar_to_that_A": 3.47, "over_the_lowest_form_eV": {"r²SCAN": 1.94}}, {"form": "D", "Ar": {"height_A": 0.04, "neighbours_A": {"Rh": [2.62, 2.65, 2.76, 2.77, 2.79, 2.81, 2.81, 2.82, 2.97, 2.99, 2.99, 3.0]}, "next_atom_beyond_those_A": 3.61, "Voronoi_volume_A3": 16.1, "from_the_nearest_Rh_site_A": 0.26, "Bader_charge_e": -0.09}, "emptiest_Rh_site_before_it_was_emptied": {"height_A": 1.27, "neighbours_A": {"Rh": [2.53, 2.65, 2.65, 2.65, 2.65, 2.66, 2.69, 2.69, 2.74, 2.74, 2.74]}, "next_atom_beyond_those_A": 3.69, "Voronoi_volume_A3": 14.1}, "nearest_atom_to_that_site_now_A": 2.42, "Ar_to_that_A": 3.66, "over_the_lowest_form_eV": {"r²SCAN": 1.97}}], "lowest_form_over_the_lowest_state_of_Ar_here_eV": {"r²SCAN": 0.0, "PBEsol": 0.0, "RPBE": 0.0}, "main_hops": [{"hop": 1, "between_forms": ["A", "C"], "atoms_that_move_A": [["Rh", 2.7], ["Ar", 1.05]], "Ar_at_the_top": {"height_A": 0.86, "neighbours_A": {"Rh": [2.39, 2.58, 2.66, 2.68, 2.76, 2.93, 2.94, 2.97, 2.99, 2.99]}, "next_atom_beyond_those_A": 3.12, "Voronoi_volume_A3": 15.9, "Bader_charge_e": -0.09}, "top_over_its_two_ends_eV": {"r²SCAN": [2.48, 0.54]}, "top_over_the_lowest_form_eV": {"r²SCAN": 2.48}}, {"hop": 2, "between_forms": ["D", "B"], "atoms_that_move_A": [["Rh", 2.79], ["Ar", 1.31]], "Ar_at_the_top": {"height_A": 0.04, "neighbours_A": {"Rh": [2.62, 2.66, 2.71, 2.76, 2.77, 2.81, 2.84, 3.01, 3.03, 3.09, 3.13, 3.21]}, "next_atom_beyond_those_A": 3.53, "Voronoi_volume_A3": 16.9, "Bader_charge_e": -0.09}, "top_over_its_two_ends_eV": {"r²SCAN": [1.0, 1.96]}, "top_over_the_lowest_form_eV": {"r²SCAN": 2.97}}], "lowest_route_along_[1-10]": {"hops_in_a_repeat": 4, "repeat_A": {"[1-10]": 2.69, "[33-2]": 0.0}, "highest_hop": 1, "migration_barrier_eV": {"r²SCAN": 2.48, "PBEsol": 2.49, "RPBE": 2.35}}, "lowest_route_along_[33-2]": {"hops_in_a_repeat": 10, "repeat_A": {"[1-10]": 4.03, "[33-2]": 4.46}, "highest_hop": 2, "migration_barrier_eV": {"r²SCAN": 2.97, "PBEsol": 3.13, "RPBE": 2.76}}}, {"defect": "Ar as an interstitial, or on a site beside an interstitial Rh atom", "not_calculated": "The learned potential put this defect's forms, and any routes that it found, over 1 eV above another's."}], "result": {"in the perfect crystal": {"carried_in_r²SCAN_by": "Ar in place of Rh, with one Rh vacancy", "activation_energy_eV": {"r²SCAN": 2.72, "PBEsol": 3.1, "RPBE": 2.54}}, "along [1-10]": {"carried_in_r²SCAN_by": "Ar in place of Rh, with one Rh vacancy", "activation_energy_eV": {"r²SCAN": 2.48, "PBEsol": 2.49, "RPBE": 2.35}}, "along [33-2]": {"carried_in_r²SCAN_by": "Ar in place of Rh, with one Rh vacancy", "activation_energy_eV": {"r²SCAN": 2.97, "PBEsol": 3.13, "RPBE": 2.76}}, "segregation_energy_eV_negative_if_bound": {"r²SCAN": -1.12, "PBEsol": -0.87, "RPBE": -1.06}, "easiest_top_over_the_lowest_state_in_the_perfect_crystal_eV": {"r²SCAN": 1.35, "PBEsol": 1.62, "RPBE": 1.28}, "easiest_direction_less_the_perfect_crystal_eV": {"r²SCAN": -0.24, "PBEsol": -0.62, "RPBE": -0.2}, "agreement": "The methods agree on the sign. In r²SCAN, PBEsol and RPBE the activation energy is lower along the boundary. They span 0.42 eV, or 68% of the largest.", "with_the_segregation_energy_counted": {"about": "That difference plus the segregation energy is the change in the activation energy of the flux of Ar, while it's dilute and in equilibrium with the perfect crystal. A strongly bound one soon fills its sites, and then gains less.", "easiest_direction_less_the_perfect_crystal_eV": {"r²SCAN": -1.36, "PBEsol": -1.48, "RPBE": -1.26}, "agreement": "The methods agree on the sign. In r²SCAN, PBEsol and RPBE that flux has a lower activation energy along the boundary. They span 0.22 eV, or 15% of the largest."}, "log10_rates": {"about": "The common logarithm of (kT/h) exp(−E/kT), per second, with that activation energy as E. The prefactor is assumed, and entropies and correlation are left out, so it may be off by a few powers of ten.", "at_100_C": {"easiest direction": {"r²SCAN": -20.6, "PBEsol": -20.7, "RPBE": -18.8, "spread": 1.9}, "perfect crystal": {"r²SCAN": -23.8, "PBEsol": -29.0, "RPBE": -21.4, "spread": 7.6}}, "at_400_C": {"easiest direction": {"r²SCAN": -5.4, "PBEsol": -5.5, "RPBE": -4.4, "spread": 1.1}, "perfect crystal": {"r²SCAN": -7.2, "PBEsol": -10.1, "RPBE": -5.9, "spread": 4.2}}}}, "structures": {"of": "Ar in place of Rh, with one Rh vacancy, at the boundary, relaxed in r²SCAN", "cell_A": [[9.4061, 4.4566, 0.0], [0.0, 8.9132, 0.0], [0.0, 0.0, 27.7499]], "boundary_at_z_A": 13.87, "symbols": "Rh Rh Rh Rh Rh Rh Rh Rh Rh Rh Rh Rh Rh Rh Rh Rh Rh Rh Rh Rh Rh Rh Rh Rh Rh Rh Rh Rh Rh Rh Rh Rh Rh Rh Rh Rh Rh Rh Rh Rh Rh Rh Rh Rh Rh Rh Rh Rh Rh Rh Rh Rh Rh Rh Rh Rh Rh Rh Rh Rh Rh Rh Rh Rh Rh Rh Rh Rh Rh Rh Rh Rh Rh Rh Rh Rh Rh Rh Rh Rh Rh Rh Rh Rh Rh Rh Rh Rh Rh Rh Rh Rh Rh Rh Rh Rh Rh Rh Rh Rh Rh Rh Rh Rh Rh Rh Rh Rh Rh Rh Rh Rh Rh Rh Rh Rh Rh Rh Rh Rh Rh Rh Rh Rh Rh Rh Rh Rh Rh Rh Rh Rh Rh Rh Rh Rh Rh Rh Rh Rh Rh Rh Rh Rh Rh Rh Rh Rh Rh Rh Rh Rh Rh Rh Rh Rh Rh Rh Rh Rh Rh Rh Rh Rh Rh Rh Ar", "lowest_form_A": [[1.34, 3.24, 0.0], [2.69, 1.21, 1.27], [2.69, 1.21, 26.48], [2.69, 7.7, 0.0], [4.03, 5.67, 1.27], [4.03, 5.67, 26.48], [4.03, 12.15, 0.0], [5.38, 10.12, 1.27], [5.38, 10.12, 26.48], [5.38, 7.7, 0.0], [6.72, 5.67, 1.27], [6.72, 5.67, 26.48], [6.72, 12.15, 0.0], [8.06, 10.12, 1.27], [8.06, 10.12, 26.48], [8.06, 7.7, 0.0], [9.41, 5.67, 1.27], [9.41, 5.67, 26.48], [9.41, 12.15, 0.0], [10.75, 10.12, 1.27], [10.75, 10.12, 26.48], [2.69, 3.65, 2.33], [1.34, 1.63, 3.51], [1.34, 4.05, 4.65], [2.68, 2.03, 5.79], [1.34, 0.01, 6.94], [1.34, 2.44, 8.1], [2.68, 0.42, 9.23], [2.67, 2.84, 10.41], [1.34, 0.83, 11.57], [2.73, 1.08, 13.88], [1.34, 0.83, 16.18], [2.67, 2.84, 17.34], [2.68, 0.42, 18.52], [1.34, 2.44, 19.65], [1.34, 0.01, 20.81], [2.68, 2.03, 21.96], [1.34, 4.05, 23.1], [1.34, 1.63, 24.24], [2.69, 3.65, 25.42], [4.03, 8.11, 2.33], [2.69, 6.08, 3.51], [2.69, 8.51, 4.65], [4.03, 6.48, 5.79], [2.68, 4.46, 6.94], [2.68, 6.89, 8.08], [4.03, 4.86, 9.24], [4.03, 7.3, 10.36], [2.69, 5.27, 11.54], [2.72, 7.71, 12.59], [4.02, 5.66, 13.87], [2.72, 7.71, 15.16], [2.69, 5.27, 16.21], [4.03, 7.3, 17.39], [4.03, 4.86, 18.51], [2.68, 6.89, 19.66], [2.68, 4.46, 20.8], [4.03, 6.48, 21.96], [2.69, 8.51, 23.1], [2.69, 6.08, 24.24], [4.03, 8.1, 25.42], [5.37, 12.56, 2.33], [4.03, 10.54, 3.51], [4.03, 12.97, 4.65], [5.37, 10.94, 5.8], [4.03, 8.92, 6.94], [4.03, 11.35, 8.09], [5.37, 9.31, 9.23], [5.37, 11.75, 10.36], [4.01, 9.75, 11.54], [4.07, 12.16, 12.61], [5.38, 10.12, 13.87], [4.06, 12.16, 15.14], [4.01, 9.75, 16.21], [5.37, 11.75, 17.39], [5.37, 9.31, 18.52], [4.03, 11.35, 19.66], [4.03, 8.92, 20.81], [5.37, 10.94, 21.95], [4.03, 12.97, 23.1], [4.03, 10.54, 24.24], [5.37, 12.56, 25.42], [6.72, 8.11, 2.33], [5.38, 6.08, 3.51], [5.37, 8.51, 4.65], [6.72, 6.48, 5.8], [5.37, 4.46, 6.94], [5.37, 6.89, 8.08], [6.72, 4.86, 9.23], [6.72, 7.29, 10.36], [5.38, 5.27, 11.54], [5.37, 7.72, 12.6], [6.7, 5.67, 13.87], [5.37, 7.71, 15.15], [5.38, 5.28, 16.2], [6.72, 7.29, 17.39], [6.72, 4.86, 18.52], [5.37, 6.89, 19.67], [5.37, 4.46, 20.81], [6.72, 6.48, 21.95], [5.37, 8.51, 23.1], [5.38, 6.08, 24.24], [6.72, 8.11, 25.42], [8.06, 12.56, 2.33], [6.72, 10.54, 3.51], [6.72, 12.97, 4.65], [8.06, 10.94, 5.79], [6.72, 8.92, 6.94], [6.72, 11.35, 8.08], [8.06, 9.32, 9.24], [8.06, 11.75, 10.36], [6.72, 9.73, 11.55], [6.72, 12.17, 12.6], [8.07, 10.11, 13.87], [6.72, 12.17, 15.15], [6.72, 9.73, 16.2], [8.06, 11.75, 17.39], [8.06, 9.32, 18.51], [6.72, 11.35, 19.67], [6.72, 8.92, 20.81], [8.06, 10.94, 21.96], [6.72, 12.97, 23.1], [6.72, 10.54, 24.24], [8.06, 12.56, 25.42], [9.4, 8.11, 2.33], [8.06, 6.09, 3.51], [8.06, 8.51, 4.65], [9.41, 6.48, 5.79], [8.07, 4.46, 6.94], [8.06, 6.89, 8.09], [9.41, 4.88, 9.23], [9.42, 7.3, 10.41], [8.08, 5.29, 11.54], [8.02, 7.7, 12.61], [9.36, 5.54, 13.87], [8.02, 7.7, 15.14], [8.08, 5.29, 16.21], [9.42, 7.3, 17.34], [9.41, 4.87, 18.52], [8.06, 6.89, 19.66], [8.07, 4.46, 20.81], [9.41, 6.48, 21.96], [8.06, 8.51, 23.1], [8.06, 6.09, 24.24], [9.4, 8.11, 25.42], [10.75, 12.56, 2.33], [9.4, 10.54, 3.51], [9.4, 12.96, 4.65], [10.75, 10.94, 5.79], [9.41, 8.92, 6.94], [9.41, 11.35, 8.08], [10.75, 9.32, 9.26], [10.75, 11.75, 10.38], [9.4, 9.73, 11.54], [9.37, 12.16, 12.59], [10.75, 10.29, 13.88], [9.37, 12.16, 15.16], [9.4, 9.73, 16.21], [10.75, 11.75, 17.37], [10.75, 9.32, 18.49], [9.41, 11.35, 19.66], [9.41, 8.92, 20.8], [10.75, 10.94, 21.96], [9.4, 12.97, 23.1], [9.4, 10.54, 24.24], [10.75, 12.56, 25.42], [1.34, 3.38, 13.87]], "top_of_the_easiest_route_A": [[1.34, 3.24, 0.0], [2.69, 1.21, 1.27], [2.69, 1.21, 26.48], [2.69, 7.7, 0.0], [4.03, 5.67, 1.27], [4.03, 5.67, 26.48], [4.03, 12.15, 0.0], [5.38, 10.12, 1.27], [5.38, 10.12, 26.48], [5.38, 7.7, 0.0], [6.72, 5.67, 1.27], [6.72, 5.67, 26.48], [6.72, 12.15, 0.0], [8.06, 10.12, 1.27], [8.06, 10.12, 26.48], [8.06, 7.7, 0.0], [9.41, 5.67, 1.27], [9.41, 5.67, 26.48], [9.41, 12.15, 0.0], [10.75, 10.12, 1.27], [10.75, 10.12, 26.48], [2.68, 3.65, 2.33], [1.34, 1.62, 3.51], [1.33, 4.05, 4.65], [2.67, 2.02, 5.79], [1.33, -0.01, 6.94], [1.33, 2.42, 8.11], [2.67, 0.4, 9.22], [2.68, 2.82, 10.38], [1.34, 0.75, 11.52], [2.78, 1.01, 13.85], [1.39, 0.91, 16.15], [2.74, 2.87, 17.44], [2.7, 0.44, 18.53], [1.36, 2.45, 19.66], [1.36, 0.02, 20.82], [2.7, 2.04, 21.97], [1.35, 4.06, 23.1], [1.35, 1.63, 24.24], [2.69, 3.65, 25.42], [4.03, 8.1, 2.33], [2.68, 6.08, 3.51], [2.68, 8.5, 4.64], [4.02, 6.47, 5.79], [2.67, 4.45, 6.94], [2.67, 6.88, 8.08], [4.01, 4.85, 9.24], [4.01, 7.27, 10.36], [2.7, 5.25, 11.53], [2.68, 7.66, 12.59], [4.0, 5.63, 13.89], [2.73, 7.71, 15.17], [2.73, 5.35, 16.29], [4.06, 7.34, 17.4], [4.07, 4.9, 18.53], [2.7, 6.91, 19.67], [2.7, 4.47, 20.82], [4.04, 6.49, 21.96], [2.7, 8.52, 23.11], [2.69, 6.09, 24.24], [4.03, 8.11, 25.42], [5.37, 12.56, 2.33], [4.03, 10.54, 3.51], [4.02, 12.96, 4.65], [5.35, 10.93, 5.8], [4.01, 8.91, 6.93], [4.02, 11.34, 8.09], [5.34, 9.3, 9.23], [5.33, 11.74, 10.4], [4.0, 9.73, 11.55], [4.04, 12.13, 12.78], [5.4, 10.13, 13.89], [2.37, 12.16, 15.01], [4.04, 9.79, 16.19], [5.37, 11.78, 17.37], [5.39, 9.35, 18.52], [4.06, 11.37, 19.68], [4.04, 8.93, 20.82], [5.39, 10.95, 21.97], [4.04, 12.98, 23.1], [4.04, 10.55, 24.24], [5.38, 12.57, 25.42], [6.72, 8.1, 2.33], [5.37, 6.08, 3.51], [5.36, 8.5, 4.64], [6.71, 6.48, 5.8], [5.36, 4.45, 6.94], [5.35, 6.88, 8.07], [6.69, 4.84, 9.24], [6.68, 7.27, 10.35], [5.35, 5.24, 11.57], [5.34, 7.68, 12.61], [6.69, 5.64, 13.9], [5.38, 7.72, 15.15], [5.38, 5.26, 16.2], [6.73, 7.3, 17.39], [6.74, 4.87, 18.52], [5.4, 6.91, 19.68], [5.39, 4.47, 20.82], [6.74, 6.5, 21.95], [5.38, 8.52, 23.1], [5.38, 6.09, 24.24], [6.72, 8.11, 25.42], [8.06, 12.56, 2.33], [6.71, 10.54, 3.51], [6.71, 12.96, 4.64], [8.04, 10.93, 5.79], [6.7, 8.91, 6.93], [6.69, 11.34, 8.09], [8.03, 9.31, 9.22], [8.02, 11.75, 10.36], [6.67, 9.72, 11.54], [6.69, 12.15, 12.63], [8.07, 10.11, 13.88], [6.69, 12.17, 15.16], [6.72, 9.75, 16.2], [8.07, 11.75, 17.39], [8.07, 9.32, 18.51], [6.73, 11.36, 19.67], [6.73, 8.93, 20.82], [8.07, 10.95, 21.95], [6.73, 12.98, 23.11], [6.72, 10.55, 24.24], [8.06, 12.56, 25.42], [9.4, 8.1, 2.33], [8.06, 6.08, 3.51], [8.05, 8.5, 4.65], [9.4, 6.48, 5.8], [8.05, 4.45, 6.93], [8.04, 6.88, 8.07], [9.39, 4.85, 9.23], [9.36, 7.27, 10.34], [8.06, 5.28, 11.55], [7.91, 7.7, 12.61], [9.37, 5.51, 13.9], [8.05, 7.7, 15.15], [8.08, 5.29, 16.22], [9.45, 7.31, 17.35], [9.43, 4.88, 18.51], [8.09, 6.91, 19.66], [8.08, 4.47, 20.81], [9.42, 6.5, 21.96], [8.07, 8.52, 23.1], [8.07, 6.09, 24.24], [9.41, 8.11, 25.42], [10.74, 12.56, 2.33], [9.4, 10.54, 3.51], [9.4, 12.96, 4.64], [10.73, 10.93, 5.79], [9.39, 8.9, 6.94], [9.38, 11.33, 8.08], [10.73, 9.3, 9.26], [10.73, 11.72, 10.36], [9.34, 9.77, 11.49], [9.36, 12.14, 12.61], [10.78, 10.25, 13.95], [9.4, 12.17, 15.17], [9.44, 9.71, 16.19], [10.77, 11.78, 17.39], [10.75, 9.34, 18.52], [9.42, 11.36, 19.66], [9.42, 8.93, 20.81], [10.76, 10.95, 21.96], [9.41, 12.98, 23.1], [9.41, 10.55, 24.24], [10.75, 12.56, 25.42], [1.06, 3.31, 13.01]]}, "run_times": ["search for forms and paths on the learned potential PET-MAD, 12 runs (107 to 168 atoms): 1 to 1,211 s each on 8 vCPUs (AMD EPYC, Intel Xeon).", "search for forms and paths on the learned potential PET-MAD, 2 runs (167 to 169 atoms): 1,637 to 9,655 s each on 16 vCPUs (AMD EPYC).", "force constants on the learned potential PET-MAD, from which DFT's optimiser starts, 9 runs (167 to 168 atoms): 43 to 225 s each on 8 vCPUs (AMD EPYC, Intel Xeon).", "r²SCAN relaxations of forms, paths and saddles in the DFT code, 10 runs (167 to 168 atoms): 13 to 65 s each on one H100.", "r²SCAN single point, with a search for lower electronic states, in the DFT code, 11 runs (107 to 168 atoms): 33 to 82 s each on one H100.", "PBEsol stresses of the perfect crystal, for its lattice, in the DFT code (1 atoms): 6 s on 16 vCPUs (AMD EPYC).", "PBEsol single point, with a search for lower electronic states, in the DFT code, 5 runs (167 to 168 atoms): 31 to 37 s each on one H100.", "RPBE stresses of the perfect crystal, for its lattice, in the DFT code (1 atoms): 5 s on 16 vCPUs (AMD EPYC).", "RPBE single point, with a search for lower electronic states, in the DFT code, 4 runs (167 to 168 atoms): 33 to 36 s each on one H100.", "r²SCAN single point, with a search for lower electronic states, in the DFT code, 2 runs (108 to 168 atoms): 39 to 84 s each on one H200.", "RPBE single point, with a search for lower electronic states, in the DFT code (168 atoms): 39 s on one H200.", "r²SCAN relaxations of forms, paths and saddles in the DFT code, 4 runs (107 to 108 atoms): 312 to 669 s each on 8 vCPUs (AMD EPYC 9755).", "PBEsol single point, with a search for lower electronic states, in the DFT code, 4 runs (107 to 108 atoms): 139 to 420 s each on 8 vCPUs (AMD EPYC, AMD EPYC 9755).", "RPBE single point, with a search for lower electronic states, in the DFT code, 4 runs (107 to 108 atoms): 259 to 542 s each on 8 vCPUs (AMD EPYC, AMD EPYC 9755)."]}